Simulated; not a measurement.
{"material": "Cmcm CrB(111) on F-43m ZnS(110)", "family": "metals on semiconductors and insulators", "design": {"substrate": "ZnS", "film": "CrB", "fit": 1}, "method": "One abrupt interface between two stoichiometric slabs in vacuum, at 0 K, with the film strained to the substrate. Indices are on the axes of each space group's standard setting. Each crystal was relaxed beforehand in r²SCAN+rVV10 in VASP. The learned potential PET-MAD ranked its faces and endings, and with D3 chose the arrangement, and but for magnetic metals and some other magnets set the film's thinning and inner displacements and each slab's far face, which DFT holds as they are. r²SCAN+rVV10 in our DFT code (PAW, 480 eV, dipole correction) relaxed up to 6 Å on each side of the interface, and the same atoms of each slab alone, for up to three pairs of endings. The values are those of the pair with the highest work of separation less the cost of its two cuts, which is the potential's less what the bare slabs gain in DFT. Band edges are those of the unstrained bulk crystals in HSE06, plus any spin–orbit shift from r²SCAN in VASP, lined up by the atoms' potentials in each slab's middle, and followed to the interface along any field there.", "check_against_measurements": {"summary": "The barriers were compared with published measurements on 249 pairs, whatever face was measured and with a pair's two barriers related by its measured gap, and were 0.45 eV off for electrons and 0.53 for holes (root mean square), with the largest misses on wide gaps. Their differences between two substrates under one metal beat predicting none, though for electrons only narrowly without the gaps of over 5 eV, but those between two metals on one substrate didn't: they were 0.44 eV off against 0.38, though 70% of those measured at 0.2 eV or more had the right sign. The works were compared with those of 62 pairs, mostly from liquid drops on ceramics or glass and then raised by 28% (the median by which the solid metals' calculated surface energies exceed their liquids' measured surface tensions), and were 0.76 J/m² too high on average, most of all on nitrides, SiC and diamond, and their differences were worse than predicting none (1.04 against 0.54 J/m²). The dipole is unchecked. Where two metals' barriers were calculated to differ by 0.65 eV or more, the measured difference was typically a third of that, so a ranking of metals is the calculation's, and may not hold in real contacts. The 25 electron barriers that were calculated at 0.6 eV or less, with 1.5 eV or more for holes, were 0.5 eV too low on average. About a fifth of the library was added after this comparison: most of its magnets, ordered alloys and semimetals, every crystal of over 24 atoms, and those with Pr, Nd or a noble gas. Eleven electron barriers with those metals, seven of them Cr's, were then 0.77 eV off, or 0.43 without Cr on BN, which was 2.2 eV too low. Three more were stopped unfinished.", "properties": {"electron barrier": {"bar": "missed, with an error in a change of substrate of 0.63 eV, against a bar of 0.40 and 1.31 for predicting no change", "least_change_taken_as_resolved": "0.65 eV"}, "hole barrier": {"bar": "missed, with an error in a change of substrate of 0.80 eV, against a bar of 0.40 and 1.71 for predicting no change", "least_change_taken_as_resolved": "0.8 eV"}}, "failed": {"a barrier's change between two metals on one substrate": "an error of 0.44 eV, against a bar of 0.40 and 0.38 for predicting no change", "work of separation": "an error in a change of 1.04 J/m², against a bar of 0.45 and 0.54 for predicting no change"}}, "known_limit": "Against measurements of liquid metals on crystals with a gap, this method's works of separation did worse than predicting no change. They are those of ideal, clean faces, and can be many times the measured ones, above all on diamond, SiC and nitrides. Our DFT code often warns that a k-mesh, which is shifted off Γ, lacks the crystal's symmetry. For 107 bulk crystals with that warning, the HSE06 gaps were within 0.1 eV of VASP's. Its effect on the slabs is untested.", "warnings": ["Nothing tests how far the two crystals would react in time, or whether this interface could be grown. Other faces, endings or oxygen contents can give very different values."], "caution": "Some of these results are doubtful; see the notes after them.", "substrate": {"formula": "ZnS", "space_group": "F-43m", "lattice_lengths_A": [5.37, 5.37, 5.37], "face": "(110)", "cells_in_the_ending": 1, "outer_planes_before_relaxing": "ZnS, ZnS at 1.9 Å", "on_the_relaxed_bare_face": "each element's outermost atom lies at a depth of 0.0 Å for S and 0.6 Å for Zn", "hse06_gap_eV": 3.4, "r2scan_rvv10_gap_without_spin_orbit_coupling_eV": 2.7, "spin_orbit_coupling_included": true, "bare_ionisation_energy_eV": 6.79, "bare_electron_affinity_eV": 3.39}, "film": {"formula": "CrB", "space_group": "Cmcm", "lattice_lengths_A": [2.905, 7.79, 2.899], "face": "(111)", "cells_in_the_ending": 1, "outer_planes_before_relaxing": "CrB, CrB at 0.7 Å, CrB at 2.1 Å, CrB at 2.6 Å", "on_the_relaxed_bare_face": "each element's outermost atom lies at a depth of 0.0 Å for B and 0.4 Å for Cr", "note": "The lattice lengths are the unstrained crystal's, and the bare levels the strained film's.", "bare_work_function_eV": 5.15}, "fit": "5 cells of CrB(111) on 4 of ZnS(110), with [3-1-2] along [1-1-2], in 81.6 Å² and 200 atoms; the film is strained by +3.4% and −4.5% in the plane and +0.0% along its normal", "values": {"electron_barrier_eV": 0.95, "hole_barrier_eV": 2.45, "work_of_separation_J_per_m2": 1.04, "shortest_distance_across_A": 1.87, "interface_dipole_eV": 0.82}, "standard_errors": {}, "definitions": {"electron_barrier_eV": "The substrate's conduction edge less the Fermi level.", "hole_barrier_eV": "The Fermi level less the substrate's valence edge.", "work_of_separation_J_per_m2": "The energy to part the interface into two relaxed slabs, with the film still strained.", "shortest_distance_across_A": "The shortest distance between an atom of the substrate and one of the film.", "interface_dipole_eV": "How far joining raises the film's levels against the substrate's, from where a common vacuum level puts them."}, "search": ["the learned potential PET-MAD, with D3's dispersion, relaxed 32 placings, and has a work of separation of 1.31 J/m² for this one", "ZnS ends, before relaxing and in one cell of its face, in ZnS, ZnS at 1.9 Å", "CrB ends, before relaxing and in one cell of its face, in CrB, CrB at 0.7 Å, CrB at 2.1 Å, CrB at 2.6 Å"], "other_endings": [], "bonding": "shortest distance across 1.87 Å (B–S, the film's atom first); contacts within 1.17 times their covalent radii and 0.7 Å of both atoms' shortest: B–S 2.5 per nm² at 1.87–2.12 Å, B–Zn 6.1 per nm² at 2.07–2.39 Å, Cr–S 9.8 per nm² at 2.29–2.54 Å, Cr–Zn 7.4 per nm² at 2.44–2.81 Å", "structure": {"cell_A": [[3.798, 5.37, 0.0], [-11.392, 5.37, 0.0], [0.0, 0.0, 43.2]], "symbols": "Zn S Zn S Zn S Zn S Zn S Zn S Zn S Zn S Zn S Zn S Zn S Zn S Zn S Zn S Zn S Zn S Zn S Zn S Zn S Zn S Zn S Zn S Zn S Zn S Zn S Zn S Zn S Zn S Zn S Zn S Zn S Zn S Zn S Zn S Zn S Zn S Zn S Zn S Zn S Zn S B Cr Cr B B Cr Cr B B Cr Cr B B Cr Cr B B Cr Cr B B Cr Cr B B Cr Cr B B Cr Cr B B Cr Cr B B Cr Cr B B Cr Cr B B Cr Cr B B Cr Cr B B Cr Cr B B Cr Cr B B Cr Cr B B Cr Cr B B Cr Cr B B Cr Cr B B Cr Cr B B Cr Cr B B Cr Cr B B Cr Cr B B Cr Cr B B Cr Cr B B Cr Cr B B Cr Cr B B Cr Cr B B Cr Cr B B Cr Cr B", "substrate_atoms": 80, "positions_from_the_learned_potential_A": [[-5.7, 8.44, 7.41], [-7.6, 4.12, 6.85], [-7.59, 5.37, 8.79], [-5.7, 6.71, 8.89], [-5.7, 8.07, 10.79], [-7.59, 9.42, 10.75], [-7.6, 5.37, 12.67], [-5.7, 6.71, 12.67], [-5.7, 8.06, 14.56], [-7.6, 4.03, 14.56], [-7.6, 5.37, 16.46], [-5.7, 6.71, 16.46], [-5.7, 8.06, 18.36], [-7.6, 9.4, 18.36], [-7.62, 5.42, 20.2], [-5.71, 6.73, 20.3], [-5.68, 8.04, 22.23], [-7.61, 9.37, 22.19], [-7.61, 5.34, 23.87], [-5.59, 6.67, 24.22], [-5.7, 3.07, 7.41], [-3.8, 4.12, 6.85], [-3.8, 5.37, 8.79], [-1.9, 6.71, 8.89], [-5.7, 2.7, 10.79], [-7.59, 4.05, 10.75], [-3.8, 5.37, 12.67], [-1.9, 6.71, 12.67], [-5.7, 2.69, 14.56], [-3.8, 4.03, 14.56], [-3.8, 5.37, 16.46], [-1.9, 6.71, 16.46], [-1.9, 8.06, 18.36], [-7.6, 4.03, 18.36], [-3.8, 5.44, 20.19], [-1.87, 6.73, 20.29], [-5.67, 2.8, 22.07], [-7.61, 4.01, 22.04], [-3.16, 4.79, 24.12], [-1.81, 7.69, 24.35], [1.9, 3.07, 7.41], [-7.6, 9.49, 6.85], [-7.59, 10.74, 8.79], [-9.49, 6.71, 8.89], [1.9, 2.7, 10.79], [0.0, 4.05, 10.75], [3.8, 5.37, 12.67], [-9.49, 6.71, 12.67], [1.9, 2.69, 14.56], [-7.6, 9.4, 14.56], [0.0, 0.0, 16.46], [-9.49, 6.71, 16.46], [1.9, 2.69, 18.36], [-0.0, 4.03, 18.36], [-7.55, 10.7, 20.27], [-9.52, 6.74, 20.27], [1.86, 2.73, 22.17], [-0.07, 4.02, 22.2], [-7.51, 10.53, 24.17], [-9.5, 6.65, 23.9], [-1.9, 3.07, 7.41], [-0.0, 4.12, 6.85], [0.0, 5.37, 8.79], [-1.9, 1.34, 8.89], [-1.9, 2.7, 10.79], [-3.8, 4.05, 10.75], [-0.0, 5.37, 12.67], [-1.9, 1.34, 12.67], [-1.9, 2.69, 14.56], [-0.0, 4.03, 14.56], [0.0, 5.37, 16.46], [-1.9, 1.34, 16.46], [-1.9, 2.69, 18.36], [-3.8, 4.03, 18.36], [-0.02, 5.35, 20.26], [-1.89, 1.26, 20.26], [-1.92, 2.63, 22.07], [-3.73, 4.06, 22.05], [-0.47, 4.42, 24.41], [-2.17, 1.46, 24.29], [-2.63, 2.35, 36.35], [-4.64, 2.37, 36.02], [0.74, 5.49, 35.75], [-1.34, 5.64, 35.89], [-0.59, 6.52, 34.4], [-2.63, 2.34, 34.19], [-1.08, 4.44, 33.85], [0.67, 5.6, 33.67], [-2.36, 1.2, 32.42], [-0.61, 6.65, 32.25], [0.95, 4.47, 31.86], [-1.1, 4.54, 31.69], [-0.33, 5.52, 30.45], [-2.38, 1.3, 30.28], [-4.62, 2.34, 29.88], [0.92, 4.57, 29.72], [1.69, 5.55, 28.49], [-0.35, 5.63, 28.3], [-2.6, 2.37, 27.91], [-4.64, 2.44, 27.7], [-0.07, 4.46, 26.46], [1.66, 5.63, 26.39], [-0.51, 6.69, 25.96], [-2.58, 2.59, 25.75], [-2.63, 6.64, 36.35], [-4.64, 6.66, 36.02], [-3.06, 4.42, 35.75], [-5.13, 4.57, 35.89], [-4.39, 5.45, 34.4], [-2.63, 6.63, 34.19], [-4.88, 3.36, 33.85], [-3.13, 4.53, 33.67], [-2.36, 5.5, 32.42], [-4.41, 5.58, 32.25], [-2.85, 3.39, 31.86], [-4.9, 3.47, 31.69], [-4.13, 4.44, 30.45], [-2.38, 5.59, 30.28], [-4.62, 6.63, 29.89], [-2.88, 3.48, 29.71], [-2.11, 4.48, 28.48], [-4.16, 4.54, 28.3], [-2.59, 6.66, 27.9], [-4.64, 6.73, 27.76], [-3.88, 3.45, 26.38], [-2.15, 4.62, 26.36], [-4.42, 5.63, 26.07], [-2.67, 6.66, 25.65], [-6.43, 5.57, 36.35], [-8.44, 5.59, 36.02], [-6.86, 3.35, 35.75], [-5.13, 8.87, 35.89], [-8.19, 4.37, 34.4], [-6.43, 5.56, 34.19], [-4.88, 7.66, 33.85], [-6.93, 3.46, 33.67], [-6.16, 4.43, 32.42], [-8.21, 4.5, 32.25], [-2.85, 7.69, 31.86], [-4.9, 7.76, 31.69], [-4.13, 8.74, 30.45], [-6.18, 4.52, 30.28], [-8.42, 5.56, 29.89], [-2.87, 7.77, 29.72], [-5.89, 3.38, 28.47], [-4.14, 8.83, 28.3], [-6.4, 5.58, 27.95], [-8.46, 5.69, 27.77], [-3.87, 7.67, 26.43], [-5.96, 3.53, 26.36], [-8.18, 4.44, 26.2], [-6.48, 5.56, 25.73], [-6.43, 9.86, 36.35], [2.96, 4.52, 36.02], [-6.86, 7.64, 35.75], [-8.93, 7.79, 35.89], [-8.19, 8.67, 34.4], [-6.43, 9.86, 34.19], [-8.67, 6.59, 33.85], [-6.93, 7.75, 33.67], [-6.16, 8.72, 32.42], [-8.21, 8.8, 32.25], [-6.65, 6.61, 31.86], [-8.7, 6.69, 31.69], [-7.93, 7.67, 30.45], [-6.18, 8.82, 30.28], [2.97, 4.49, 29.89], [-6.67, 6.71, 29.72], [-5.9, 7.68, 28.49], [-7.95, 7.77, 28.29], [-6.41, 9.89, 27.95], [2.95, 4.6, 27.75], [-7.69, 6.56, 26.44], [-5.95, 7.77, 26.36], [-8.18, 8.76, 26.12], [-6.37, 9.8, 25.85], [1.16, 3.42, 36.35], [-0.84, 3.44, 36.02], [0.74, 1.2, 35.75], [-1.34, 1.35, 35.89], [-0.59, 2.23, 34.4], [1.17, 3.41, 34.19], [2.72, 5.51, 33.85], [0.67, 1.31, 33.67], [1.44, 2.28, 32.42], [-0.61, 2.35, 32.25], [-10.44, 5.54, 31.86], [2.69, 5.62, 31.69], [-0.33, 1.22, 30.45], [1.41, 2.37, 30.28], [-0.83, 3.42, 29.88], [-10.47, 5.64, 29.73], [-9.71, 6.62, 28.49], [-0.35, 1.33, 28.28], [1.19, 3.44, 27.94], [-0.86, 3.53, 27.74], [-0.05, 0.12, 26.4], [-9.74, 6.78, 26.33], [-0.59, 2.33, 26.07], [1.19, 3.49, 25.81]], "relaxed_positions_A": [[-5.7, 8.44, 7.41], [-7.6, 4.12, 6.85], [-7.59, 5.37, 8.79], [-5.7, 6.71, 8.89], [-5.7, 8.07, 10.79], [-7.59, 9.42, 10.75], [-7.6, 5.37, 12.67], [-5.7, 6.71, 12.67], [-5.7, 8.06, 14.56], [-7.6, 4.03, 14.56], [-7.6, 5.37, 16.46], [-5.7, 6.71, 16.46], [-5.7, 8.06, 18.36], [-7.6, 9.4, 18.36], [-7.6, 5.43, 20.21], [-5.66, 6.71, 20.28], [-5.61, 7.98, 22.25], [-7.39, 9.47, 22.14], [-7.63, 5.34, 23.88], [-5.59, 6.62, 24.24], [-5.7, 3.07, 7.41], [-3.8, 4.12, 6.85], [-3.8, 5.37, 8.79], [-1.9, 6.71, 8.89], [-5.7, 2.7, 10.79], [-7.59, 4.05, 10.75], [-3.8, 5.37, 12.67], [-1.9, 6.71, 12.67], [-5.7, 2.69, 14.56], [-3.8, 4.03, 14.56], [-3.8, 5.37, 16.46], [-1.9, 6.71, 16.46], [-1.9, 8.06, 18.36], [-7.6, 4.03, 18.36], [-3.76, 5.4, 20.23], [-1.86, 6.74, 20.28], [-5.65, 2.8, 22.09], [-7.58, 4.03, 22.04], [-3.21, 4.72, 24.14], [-1.83, 7.59, 24.36], [1.9, 3.07, 7.41], [-7.6, 9.49, 6.85], [-7.59, 10.74, 8.79], [-9.49, 6.71, 8.89], [1.9, 2.7, 10.79], [0.0, 4.05, 10.75], [3.8, 5.37, 12.67], [-9.49, 6.71, 12.67], [1.9, 2.69, 14.56], [-7.6, 9.4, 14.56], [0.0, 0.0, 16.46], [-9.49, 6.71, 16.46], [1.9, 2.69, 18.36], [0.0, 4.03, 18.36], [-7.48, 10.76, 20.24], [-9.45, 6.83, 20.31], [1.96, 2.94, 22.17], [-0.04, 4.08, 22.21], [-7.15, 10.81, 24.05], [-9.03, 7.2, 24.11], [-1.9, 3.07, 7.41], [-0.0, 4.12, 6.85], [0.0, 5.37, 8.79], [-1.9, 1.34, 8.89], [-1.9, 2.7, 10.79], [-3.8, 4.05, 10.75], [0.0, 5.37, 12.67], [-1.9, 1.34, 12.67], [-1.9, 2.69, 14.56], [0.0, 4.03, 14.56], [0.0, 5.37, 16.46], [-1.9, 1.34, 16.46], [-1.9, 2.69, 18.36], [-3.8, 4.03, 18.36], [0.01, 5.38, 20.27], [-1.85, 1.28, 20.23], [-1.82, 2.54, 22.15], [-3.67, 3.98, 22.06], [-0.49, 4.54, 24.41], [-1.52, 1.27, 24.09], [-2.73, 2.29, 36.39], [-4.73, 2.31, 36.06], [0.65, 5.44, 35.79], [-1.43, 5.59, 35.93], [-0.69, 6.47, 34.44], [-2.72, 2.28, 34.23], [-1.17, 4.38, 33.89], [0.58, 5.55, 33.71], [-2.45, 1.15, 32.46], [-0.71, 6.6, 32.29], [0.86, 4.41, 31.9], [-1.2, 4.49, 31.73], [-0.42, 5.47, 30.49], [-2.48, 1.25, 30.32], [-4.71, 2.29, 29.91], [0.83, 4.51, 29.75], [1.6, 5.5, 28.48], [-0.46, 5.57, 28.35], [-2.7, 2.32, 27.98], [-4.75, 2.4, 27.76], [-0.18, 4.42, 26.46], [1.53, 5.63, 26.29], [-0.65, 6.65, 26.09], [-2.71, 2.4, 25.85], [-2.73, 6.59, 36.39], [-4.73, 6.61, 36.06], [-3.15, 4.37, 35.79], [-5.23, 4.52, 35.93], [-4.48, 5.4, 34.44], [-2.72, 6.58, 34.23], [-4.97, 3.31, 33.89], [-3.22, 4.48, 33.71], [-2.45, 5.45, 32.46], [-4.5, 5.52, 32.29], [-2.94, 3.34, 31.9], [-4.99, 3.41, 31.73], [-4.22, 4.39, 30.49], [-2.48, 5.54, 30.32], [-4.72, 6.59, 29.92], [-2.97, 3.43, 29.76], [-2.2, 4.42, 28.51], [-4.26, 4.48, 28.35], [-2.7, 6.6, 27.96], [-4.74, 6.68, 27.77], [-3.97, 3.39, 26.39], [-2.26, 4.54, 26.39], [-4.5, 5.58, 26.09], [-2.75, 6.63, 25.67], [-6.52, 5.51, 36.39], [-8.53, 5.54, 36.06], [-6.95, 3.29, 35.79], [-5.23, 8.81, 35.93], [-8.28, 4.32, 34.44], [-6.52, 5.51, 34.23], [-4.97, 7.61, 33.89], [-7.02, 3.4, 33.71], [-6.25, 4.37, 32.46], [-8.3, 4.45, 32.29], [-2.94, 7.63, 31.9], [-4.99, 7.71, 31.73], [-4.22, 8.69, 30.49], [-6.27, 4.47, 30.32], [-8.52, 5.52, 29.91], [-2.97, 7.72, 29.75], [-5.99, 3.34, 28.51], [-4.25, 8.78, 28.33], [-6.49, 5.52, 27.98], [-8.55, 5.61, 27.79], [-3.96, 7.62, 26.43], [-6.05, 3.44, 26.37], [-8.28, 4.39, 26.18], [-6.55, 5.5, 25.76], [-6.52, 9.81, 36.39], [2.86, 4.46, 36.06], [-6.95, 7.59, 35.79], [-9.02, 7.74, 35.93], [-8.28, 8.62, 34.44], [-6.52, 9.8, 34.23], [-8.77, 6.53, 33.89], [-7.02, 7.7, 33.71], [-6.25, 8.67, 32.46], [-8.3, 8.75, 32.29], [-6.74, 6.56, 31.9], [-8.79, 6.64, 31.73], [-8.02, 7.61, 30.49], [-6.27, 8.76, 30.32], [2.88, 4.45, 29.89], [-6.77, 6.66, 29.75], [-5.99, 7.63, 28.51], [-8.04, 7.71, 28.3], [-6.52, 9.83, 27.94], [2.83, 4.54, 27.72], [-7.77, 6.48, 26.47], [-6.04, 7.69, 26.36], [-8.3, 8.64, 26.06], [-6.47, 9.76, 25.78], [1.07, 3.37, 36.39], [-0.93, 3.39, 36.06], [0.65, 1.14, 35.79], [-1.43, 1.3, 35.93], [-0.69, 2.17, 34.44], [1.08, 3.36, 34.23], [2.63, 5.46, 33.89], [0.58, 1.25, 33.71], [1.35, 2.22, 32.46], [-0.71, 2.3, 32.29], [-10.54, 5.49, 31.9], [2.6, 5.56, 31.73], [-0.42, 1.17, 30.49], [1.32, 2.32, 30.32], [-0.91, 3.36, 29.91], [-10.57, 5.58, 29.75], [-9.8, 6.58, 28.5], [-0.46, 1.27, 28.3], [1.09, 3.4, 27.93], [-0.96, 3.48, 27.77], [-0.17, 0.03, 26.37], [-9.85, 6.65, 26.35], [-0.68, 2.28, 26.09], [1.07, 3.44, 25.79]], "largest_force_eV_per_A": 0.028}, "notes_on_the_results": {"warnings": ["The crystals have begun to react or mix, and the values include that. These atoms have lost at least half of their shortest bonds to their own crystal, and are bonded to the other: 1 Zn of ZnS (from S to Cr), 1 S of ZnS (from Zn to B) and 1 Zn of ZnS (from S to B)."]}, "run_times": ["structure search with the learned potential PET-MAD and D3 (200 atoms): 401 s on 16 vCPUs (AMD EPYC).", "r²SCAN+rVV10 potentials and edges of a bulk crystal in our DFT code (2 atoms): 4 s on 16 vCPUs (AMD EPYC).", "HSE06 band edges of a bulk crystal in our DFT code (2 atoms): 9 s on 16 vCPUs (Intel Xeon).", "r²SCAN+rVV10 relaxation of a slab in our DFT code, 3 runs (80 to 200 atoms): 42 to 2,244 s each on 16 vCPUs (AMD EPYC).", "r²SCAN+rVV10 single point of a slab in our DFT code (200 atoms): 373 s on 60 vCPUs (Intel Xeon).", "r²SCAN+rVV10 single point of a slab in our DFT code, 2 runs (80 to 120 atoms): 98 to 137 s each on 16 vCPUs (AMD EPYC)."]}